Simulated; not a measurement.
{"formula": "FrYS2", "space_group": "P6_3/mmc", "property": "effective masses", "method": {"name": "r²SCAN+rVV10 without spin–orbit coupling or phonons, as the bare bands' conductivity masses, averaged over each edge's carriers at 300 K", "program": "The DFT code and BoltzTraP2 26.3.1", "known_error": "In our tests against HSE06 with spin–orbit coupling, r²SCAN's mean masses were 8% off for the electrons of 12 semiconductors and 13% off for the holes of nine, which were mostly too light."}, "notes": ["A carrier's mass is the harmonic mean over directions.", "The distance to the next band is the least at one k-point, among the states within 0.1 eV of the edge.", "Spin–orbit coupling on its heavy atoms can change the masses markedly.", "The remaining notes are on the crystal's structure and ground state.", "Nearly all the compounds of Fr from which the hull is built are copies of like elements' compounds, so a missing competing phase is likelier than usual.", "The gap in r²SCAN+rVV10 is typically 20 to 30% too narrow, by our tests."], "structure": {"cell": {"a": 4.078, "c": 16.317}, "sites": [["Fr", "2c", "1/3", "2/3", 0.25], ["Y", "2a", 0, 0, 0], ["S", "4f", "1/3", "2/3", 0.5896]], "relaxed_in": "r²SCAN+rVV10", "starting_structure": "a guess, made by putting other elements into another crystal's structure, with its cell estimated from like compounds, by learned potentials and a fit to DFT's volumes"}, "values": {"electron_mass_mₑ": 0.49, "electron_masses_by_direction_mₑ": {"in the ab plane": 0.47, "along c": 0.54}, "electron_density_of_states_mass_mₑ": 1.2, "effective_density_of_conduction_states_at_300_K_per_cm3": 3.1e+19, "conduction_bottom_at": "M", "distance_to_the_next_conduction_band_eV": 0.32, "hole_mass_mₑ": 1.1, "hole_masses_by_direction_mₑ": {"in the ab plane": 2.0, "along c": 0.56}, "hole_density_of_states_mass_mₑ": 1.5, "effective_density_of_valence_states_at_300_K_per_cm3": 4.6e+19, "valence_top_at": "Γ", "distance_to_the_next_valence_band_eV": 0.0}, "ground_state": {"method": "r²SCAN+rVV10", "program": "dft", "energy_above_hull_meV_per_atom": 0, "magnetic_order": "none"}, "run_times": {"this_property": ["r²SCAN+rVV10 single point with band energies, 2 runs (8 atoms, 72 k-points): 15 s (bands at 28 k-points) and 33 s (bands at 76 k-points) on 4 vCPUs (Intel Xeon).", "r²SCAN+rVV10 single point with band energies, 4 runs (8 atoms, 72 k-points): from 12 s (bands at 121 k-points) to 22 s (bands at 320 k-points) on 16 vCPUs (Intel Xeon), summing to 70 s.", "BoltzTraP2, band interpolation and Boltzmann transport (8 atoms, 8 bands, 377 irreducible k-points): 20 s on 4 vCPUs (AMD EPYC).", "Together these used 23 vCPU-minutes."]}}